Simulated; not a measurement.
{"material": "P-1 In₄Sn₃O₁₂(01-1) on P-3m1 ZrS₂(0001)", "family": "junctions of semiconductors and insulators", "design": {"substrate": "ZrS2", "film": "In4Sn3O12", "fit": 1}, "method": "One abrupt interface between two stoichiometric slabs in vacuum, at 0 K, with the film strained to the substrate. Indices are on the axes of each space group's standard setting. Each crystal was relaxed beforehand in r²SCAN+rVV10 in VASP. The learned potential PET-MAD ranked its faces and endings, and with D3 chose the arrangement, and but for magnetic metals and some other magnets set the film's thinning and inner displacements and each slab's far face, which DFT holds as they are. r²SCAN+rVV10 in our DFT code (PAW, 480 eV, dipole correction) relaxed up to 6 Å on each side of the interface, and the same atoms of each slab alone, for up to three pairs of endings. The values are those of the pair with the highest work of separation less the cost of its two cuts, which is the potential's less what the bare slabs gain in DFT. Band edges are those of the unstrained bulk crystals in HSE06, plus any spin–orbit shift from r²SCAN in VASP, lined up by the atoms' potentials in each slab's middle, and followed to the interface along any field there.", "check_against_measurements": {"summary": "The valence offsets were compared with published measurements on 103 pairs, whatever face was measured, and the conduction offsets on 40, many of them derived from measured gaps. They were 0.91 and 0.93 eV off (root mean square). Half of the valence offsets were within 0.38 eV, but 19 missed by over 1 eV, and the worst by 3.9 eV. Sorted afterwards, those with a face that is said to be made neutral by a partly filled plane, or with a warning of a field, did no better than predicting no change, and those with a gap of over 6 eV were about 1.2 eV off. The work and the dipole are unchecked. About a fifth of the library was added after this comparison: most of its magnets, ordered alloys and semimetals, every crystal of over 24 atoms, and those with Pr, Nd or a noble gas.", "properties": {"valence offset": {"bar": "missed, with a mean error in a change of 0.92 eV, against a bar of 0.35 and 1.76 for predicting no change", "least_change_taken_as_resolved": "0.95 eV"}, "conduction offset": {"bar": "missed, with a mean error in a change of 0.70 eV, against a bar of 0.35 and 1.42 for predicting no change", "least_change_taken_as_resolved": "0.95 eV"}}}, "warnings": ["Only those faces of In₄Sn₃O₁₂ that have small cells were tried, so it may have one of lower energy.", "In₄Sn₃O₁₂ is an ordered cell, which stands for a crystal whose mixed atoms are usually disordered.", "Nothing tests how far the two crystals would react in time, or whether this interface could be grown. Other faces, endings or oxygen contents can give very different values."], "substrate": {"formula": "ZrS2", "space_group": "P-3m1", "lattice_lengths_A": [3.678, 3.678, 5.856], "face": "(0001)", "cells_in_the_ending": 1, "outer_planes_before_relaxing": "S, Zr at 1.4 Å, S at 2.9 Å", "on_the_relaxed_bare_face": "each element's outermost atom lies at a depth of 0.0 Å for S and 1.4 Å for Zr", "hse06_gap_eV": 1.67, "r2scan_rvv10_gap_without_spin_orbit_coupling_eV": 1.17, "spin_orbit_coupling_included": true, "bare_ionisation_energy_eV": 6.84, "bare_electron_affinity_eV": 5.17}, "film": {"formula": "In4Sn3O12", "space_group": "P-1", "lattice_lengths_A": [6.178, 6.266, 12.492], "face": "(01-1)", "cells_in_the_ending": 1, "outer_planes_before_relaxing": "O₄, O₂ at 0.6 Å, InSn₃ at 0.9 Å, In₃O at 1.2 Å", "on_the_relaxed_bare_face": "each element's outermost atom lies at a depth of 0.0 Å for O, 0.8 Å for In and 1.0 Å for Sn", "note": "The lattice lengths are the unstrained crystal's, and the bare levels the strained film's.", "hse06_gap_eV": 2.78, "r2scan_rvv10_gap_without_spin_orbit_coupling_eV": 1.78, "spin_orbit_coupling_included": true, "bare_ionisation_energy_eV": 8.14, "bare_electron_affinity_eV": 5.36}, "fit": "1 cell of In₄Sn₃O₁₂(01-1) on 7 of ZrS₂(0001), with [100] along [1-100], in 82.0 Å² and 236 atoms; the film is strained by +3.1% and +1.7% in the plane and −2.8% along its normal", "values": {"valence_offset_eV": -1.16, "conduction_offset_eV": -0.06, "work_of_separation_J_per_m2": 0.72, "shortest_distance_across_A": 1.94, "interface_dipole_eV": 0.13, "alignment": "between types I and II, as the two conduction edges are nearly level"}, "standard_errors": {}, "definitions": {"valence_offset_eV": "The film's valence edge less the substrate's.", "conduction_offset_eV": "The film's conduction edge less the substrate's.", "work_of_separation_J_per_m2": "The energy to part the interface into two relaxed slabs, with the film still strained.", "shortest_distance_across_A": "The shortest distance between an atom of the substrate and one of the film.", "interface_dipole_eV": "How far joining raises the film's levels against the substrate's, from where a common vacuum level puts them."}, "search": ["the learned potential PET-MAD, with D3's dispersion, relaxed 32 placings of 2 pairs of endings, and has a work of separation of 0.67 J/m² for this one", "ZrS₂ ends, before relaxing and in one cell of its face, in S, Zr at 1.4 Å, S at 2.9 Å", "In₄Sn₃O₁₂ ends, before relaxing and in one cell of its face, in O₄, O₂ at 0.6 Å, InSn₃ at 0.9 Å, In₃O at 1.2 Å"], "other_endings": ["in the same DFT with In₄Sn₃O₁₂ ending in O₂, O₃ at 0.4 Å, In₃O at 0.9 Å, InSn₃ at 1.2 Å, which ranks 0.19 J/m² behind: valence offset −1.48 eV, conduction offset −0.37 eV, dipole −0.32 eV and work of separation 0.56 J/m², with a bare ionisation energy of 8.00 eV for In₄Sn₃O₁₂ and O–S nearest across (its joined cell's furthest atom, of Zr, moved 0.83 Å; less sure, for a field in a slab, next to no gap in the joined cell and the start of a reaction or of mixing)"], "bonding": "shortest distance across 1.94 Å (O–Zr, the film's atom first); contacts within 1.17 times their covalent radii and 0.7 Å of both atoms' shortest: O–Zr 1.2 per nm² at 1.94 Å, In–S 2.4 per nm² at 2.74–2.82 Å, Sn–S 1.2 per nm² at 2.81 Å", "structure": {"cell_A": [[0.0, 6.37, 0.0], [-12.873, -3.185, 0.0], [0.0, 0.0, 57.6]], "symbols": "S Zr S S Zr S S Zr S S Zr S S Zr S S Zr S S Zr S S Zr S S Zr S S Zr S S Zr S S Zr S S Zr S S Zr S S Zr S S Zr S S Zr S S Zr S S Zr S S Zr S S Zr S S Zr S S Zr S S Zr S S Zr S S Zr S S Zr S S Zr S O O O O O O In Sn Sn Sn In In In O O O O O O O O O O O O In In In Sn Sn Sn In O O O O O O O O O O O O In Sn Sn Sn In In In O O O O O O O O O O O O In In In Sn Sn Sn In O O O O O O O O O O O O In Sn Sn Sn In In In O O O O O O O O O O O O In In In Sn Sn Sn In O O O O O O O O O O O O In Sn Sn Sn In In In O O O O O O O O O O O O In In In Sn Sn Sn In O O O O O O", "substrate_atoms": 84, "positions_from_the_learned_potential_A": [[-9.2, 1.05, 6.65], [-11.04, -0.01, 8.09], [-11.03, 2.12, 9.53], [-9.19, 1.06, 12.45], [-11.03, -0.0, 13.89], [-11.03, 2.12, 15.33], [-9.19, 1.06, 18.3], [-11.03, -0.0, 19.75], [-11.03, 2.12, 21.19], [-9.19, 1.07, 23.94], [-11.1, 0.0, 25.29], [-10.69, 1.9, 26.96], [-5.52, 1.05, 6.65], [-7.36, -0.01, 8.09], [-7.36, 2.12, 9.53], [-5.52, 1.06, 12.45], [-7.36, 0.0, 13.89], [-7.36, 2.12, 15.33], [-5.52, 1.06, 18.3], [-7.36, 0.0, 19.75], [-7.36, 2.12, 21.19], [-5.49, 1.08, 24.11], [-7.43, -0.01, 25.42], [-7.4, 2.07, 26.89], [-7.36, 4.24, 6.65], [-9.2, 3.17, 8.09], [-9.19, -1.07, 9.53], [-7.36, 4.25, 12.45], [-9.19, 3.19, 13.89], [-9.19, -1.06, 15.33], [-7.36, 4.25, 18.3], [-9.19, 3.19, 19.75], [-9.19, -1.06, 21.19], [-7.31, 4.23, 24.03], [-9.25, 3.21, 25.38], [-9.23, -1.07, 26.81], [-1.84, 1.05, 6.65], [-3.68, -0.01, 8.09], [-3.68, 2.12, 9.53], [-1.84, 1.06, 12.45], [-3.68, 0.0, 13.89], [-3.68, 2.12, 15.33], [-1.84, 1.06, 18.3], [-3.68, 0.0, 19.75], [-3.68, 2.12, 21.19], [-1.75, 1.0, 24.44], [-3.69, 0.02, 25.58], [-3.78, 2.13, 27.08], [-3.68, 4.24, 6.65], [-5.52, 3.17, 8.09], [-5.52, -1.07, 9.53], [-3.68, 4.25, 12.45], [-5.52, 3.19, 13.89], [-5.52, -1.06, 15.33], [-3.68, 4.25, 18.3], [-5.52, 3.19, 19.75], [-5.52, -1.06, 21.19], [-3.71, 4.28, 24.16], [-5.56, 3.17, 25.55], [-5.62, -1.05, 27.0], [-11.03, -2.13, 6.65], [-0.0, 6.36, 8.09], [-0.0, 2.12, 9.53], [-11.03, -2.12, 12.45], [0.0, 0.0, 13.89], [0.0, 2.12, 15.33], [-11.03, -2.12, 18.3], [0.0, 0.0, 19.75], [0.0, 2.12, 21.19], [-11.28, -2.27, 24.29], [-12.83, -3.14, 26.55], [-12.83, -0.67, 27.02], [-0.0, 4.24, 6.65], [-1.84, 3.17, 8.09], [-1.84, 5.3, 9.53], [0.0, 4.25, 12.45], [-1.84, 3.19, 13.89], [-1.84, 5.31, 15.33], [0.0, 4.25, 18.3], [-1.84, 3.19, 19.75], [-1.84, 5.31, 21.19], [-0.12, 4.5, 24.32], [-1.83, 3.22, 25.57], [-2.13, 5.25, 27.25], [-11.29, -0.04, 50.95], [-0.12, 6.32, 50.74], [-9.73, 3.0, 50.49], [-2.2, 2.88, 50.7], [-5.2, 2.77, 50.49], [-3.96, -0.17, 50.44], [-0.27, 4.11, 50.17], [-9.8, 1.02, 49.92], [-3.69, 4.09, 50.0], [-5.72, 0.85, 49.98], [-1.85, 0.85, 49.94], [-7.83, 3.77, 49.87], [-11.36, -2.06, 49.95], [-7.65, 1.55, 50.1], [-6.33, -1.11, 49.51], [-9.28, -0.89, 49.38], [-1.95, 5.05, 49.19], [-11.53, 1.55, 48.93], [-0.2, 2.14, 48.97], [-4.09, 3.93, 48.03], [-5.69, 1.17, 47.99], [-2.36, 1.05, 47.78], [-7.76, 3.7, 47.73], [-10.96, -2.39, 47.7], [-9.29, 1.25, 47.58], [-5.86, -1.4, 47.34], [-9.4, -1.03, 47.25], [-2.33, 5.31, 47.08], [-11.3, 2.05, 47.05], [-0.4, 1.83, 46.99], [-7.38, 1.85, 46.96], [-3.96, 2.05, 46.88], [-0.31, 6.08, 46.67], [-11.72, 0.03, 46.51], [-1.87, 3.34, 46.4], [-7.34, -0.19, 46.34], [-4.26, -0.41, 46.23], [-5.77, 3.03, 46.13], [-9.5, -1.23, 45.17], [-11.03, 2.25, 45.07], [-7.95, 2.01, 44.96], [-0.5, 1.71, 44.89], [-3.49, 1.83, 44.76], [-2.09, 5.36, 44.57], [-11.3, -0.22, 44.42], [-7.85, -0.03, 44.28], [-1.95, 3.22, 44.32], [-3.99, -0.16, 44.23], [-0.06, 6.12, 44.19], [-5.92, 2.86, 44.08], [-9.44, 3.25, 44.03], [-5.9, 0.63, 43.87], [-4.36, 4.27, 43.63], [-7.47, 4.44, 43.62], [-0.04, 4.01, 43.54], [-9.61, 0.56, 43.3], [-11.24, -2.11, 43.22], [-2.16, 2.92, 42.34], [-3.79, 0.25, 42.26], [-0.49, -0.02, 42.02], [-5.93, 2.74, 41.94], [-9.04, 2.91, 41.93], [-7.49, 0.17, 41.69], [-3.96, 3.93, 41.53], [-7.48, 4.32, 41.48], [-0.47, 4.24, 41.37], [-9.41, 0.96, 41.33], [-11.45, -2.41, 41.24], [-5.55, 0.84, 41.28], [-2.1, 1.03, 41.14], [-11.3, 1.82, 40.99], [-9.91, -1.02, 40.8], [-0.02, 2.28, 40.67], [-5.45, -1.2, 40.6], [-2.37, 4.92, 40.49], [-3.89, 2.04, 40.39], [-7.63, 4.1, 39.43], [-9.16, 1.21, 39.33], [-6.08, 0.96, 39.22], [-11.5, -2.51, 39.15], [-1.61, 0.79, 39.02], [-0.22, 4.32, 38.83], [-9.43, -1.26, 38.68], [-5.98, -1.07, 38.54], [-0.07, 2.18, 38.58], [-2.11, 5.17, 38.49], [-11.06, 1.89, 38.45], [-4.04, 1.82, 38.34], [-7.57, 2.2, 38.29], [-4.03, -0.41, 38.13], [-2.49, 3.23, 37.89], [-5.6, 3.4, 37.88], [-11.03, -0.22, 37.8], [-7.73, -0.49, 37.56], [-9.37, 3.22, 37.48], [-0.28, 1.88, 36.6], [-1.92, 5.58, 36.52], [-11.49, 2.12, 36.28], [-4.06, 1.69, 36.2], [-7.17, 1.87, 36.19], [-5.62, -0.87, 35.95], [-2.09, 2.89, 35.79], [-5.61, 3.28, 35.74], [-11.47, 0.02, 35.63], [-7.54, -0.08, 35.59], [-9.58, 2.91, 35.5], [-3.67, -0.21, 35.54], [-0.22, -0.01, 35.4], [-9.43, 0.77, 35.25], [-8.04, 4.3, 35.06], [-11.02, -1.95, 34.93], [-3.57, 4.13, 34.86], [-0.49, 3.88, 34.75], [-2.02, 1.0, 34.65], [-5.74, 3.07, 33.7], [-7.26, 0.16, 33.6], [-4.17, -0.06, 33.46], [-9.66, 2.79, 33.43], [-12.67, 2.94, 33.31], [-11.22, 0.08, 33.12], [-7.57, 4.06, 32.96], [-4.18, 4.24, 32.85], [-11.1, -2.06, 32.85], [-0.2, 4.13, 32.76], [-9.18, 0.83, 32.79], [-2.18, 0.86, 32.55], [-5.67, 1.13, 32.49], [-2.25, 4.85, 32.27], [-0.59, 2.22, 32.15], [-3.78, 2.39, 32.02], [-9.19, -1.28, 32.11], [-5.89, -1.43, 31.85], [-7.42, 2.19, 31.83], [-11.35, -2.41, 30.9], [-0.05, 4.73, 30.81], [-9.54, 1.1, 30.69], [-2.03, 0.54, 30.39], [-5.22, 0.78, 30.34], [-3.95, 4.55, 29.92], [-0.17, 1.84, 29.99], [-3.93, 2.36, 29.82], [-9.63, -1.06, 29.96], [-5.85, -1.12, 29.83], [-7.78, 2.0, 29.86], [-1.96, 4.94, 30.11], [-11.16, 2.07, 29.72], [-7.61, -0.12, 29.51], [-6.18, 3.25, 29.46], [-9.2, 3.32, 29.3], [-1.89, 3.03, 29.52], [-11.4, -0.16, 29.3], [-12.61, -3.09, 28.5]], "relaxed_positions_A": [[-9.2, 1.05, 6.65], [-11.04, -0.01, 8.09], [-11.03, 2.12, 9.53], [-9.19, 1.06, 12.45], [-11.03, 0.0, 13.89], [-11.03, 2.12, 15.33], [-9.19, 1.06, 18.3], [-11.03, 0.0, 19.75], [-11.03, 2.12, 21.19], [-9.19, 1.06, 23.95], [-11.12, -0.0, 25.3], [-10.68, 1.91, 26.96], [-5.52, 1.05, 6.65], [-7.36, -0.01, 8.09], [-7.36, 2.12, 9.53], [-5.52, 1.06, 12.45], [-7.36, 0.0, 13.89], [-7.36, 2.12, 15.33], [-5.52, 1.06, 18.3], [-7.36, 0.0, 19.75], [-7.36, 2.12, 21.19], [-5.5, 1.08, 24.13], [-7.43, 0.0, 25.44], [-7.41, 2.08, 26.91], [-7.36, 4.24, 6.65], [-9.2, 3.17, 8.09], [-9.19, -1.07, 9.53], [-7.36, 4.25, 12.45], [-9.19, 3.19, 13.89], [-9.19, -1.06, 15.33], [-7.36, 4.25, 18.3], [-9.19, 3.19, 19.75], [-9.19, -1.06, 21.19], [-7.31, 4.24, 24.04], [-9.26, 3.22, 25.38], [-9.24, -1.07, 26.83], [-1.84, 1.05, 6.65], [-3.68, -0.01, 8.09], [-3.68, 2.12, 9.53], [-1.84, 1.06, 12.45], [-3.68, 0.0, 13.89], [-3.68, 2.12, 15.33], [-1.84, 1.06, 18.3], [-3.68, 0.0, 19.75], [-3.68, 2.12, 21.19], [-1.77, 1.02, 24.43], [-3.69, 0.03, 25.59], [-3.79, 2.13, 27.1], [-3.68, 4.24, 6.65], [-5.52, 3.17, 8.09], [-5.52, -1.07, 9.53], [-3.68, 4.25, 12.45], [-5.52, 3.19, 13.89], [-5.52, -1.06, 15.33], [-3.68, 4.25, 18.3], [-5.52, 3.19, 19.75], [-5.52, -1.06, 21.19], [-3.73, 4.29, 24.18], [-5.58, 3.18, 25.56], [-5.63, -1.04, 27.03], [-11.03, -2.13, 6.65], [-0.0, 6.36, 8.09], [-0.0, 2.12, 9.53], [-11.03, -2.12, 12.45], [0.0, 0.0, 13.89], [0.0, 2.12, 15.33], [-11.03, -2.12, 18.3], [0.0, 0.0, 19.75], [0.0, 2.12, 21.19], [-11.27, -2.26, 24.27], [-12.84, -3.14, 26.58], [-12.84, -0.66, 27.03], [-0.0, 4.24, 6.65], [-1.84, 3.17, 8.09], [-1.84, 5.3, 9.53], [0.0, 4.25, 12.45], [-1.84, 3.19, 13.89], [-1.84, 5.31, 15.33], [0.0, 4.25, 18.3], [-1.84, 3.19, 19.75], [-1.84, 5.31, 21.19], [-0.12, 4.49, 24.31], [-1.84, 3.22, 25.56], [-2.15, 5.23, 27.25], [-11.29, -0.04, 50.94], [-0.12, 6.31, 50.74], [-9.72, 3.0, 50.49], [-2.19, 2.88, 50.7], [-5.2, 2.77, 50.48], [-3.96, -0.17, 50.43], [-0.26, 4.1, 50.17], [-9.79, 1.02, 49.91], [-3.68, 4.09, 49.99], [-5.71, 0.84, 49.97], [-1.85, 0.84, 49.93], [-7.82, 3.77, 49.86], [-11.35, -2.06, 49.94], [-7.65, 1.55, 50.1], [-6.32, -1.12, 49.51], [-9.28, -0.89, 49.38], [-1.95, 5.05, 49.18], [-11.53, 1.54, 48.93], [-0.19, 2.14, 48.96], [-4.09, 3.93, 48.02], [-5.68, 1.17, 47.98], [-2.35, 1.05, 47.77], [-7.76, 3.7, 47.72], [-10.95, -2.4, 47.69], [-9.28, 1.24, 47.58], [-5.85, -1.41, 47.33], [-9.39, -1.03, 47.25], [-2.32, 5.31, 47.07], [-11.29, 2.05, 47.05], [-0.39, 1.83, 46.99], [-7.38, 1.85, 46.96], [-3.95, 2.05, 46.87], [-0.3, 6.07, 46.67], [-11.72, 0.03, 46.51], [-1.86, 3.33, 46.4], [-7.33, -0.2, 46.33], [-4.25, -0.42, 46.23], [-5.76, 3.03, 46.13], [-9.5, -1.24, 45.16], [-11.03, 2.25, 45.07], [-7.95, 2.0, 44.96], [-0.5, 1.71, 44.89], [-3.48, 1.83, 44.75], [-2.09, 5.36, 44.57], [-11.3, -0.23, 44.41], [-7.84, -0.03, 44.28], [-1.94, 3.22, 44.32], [-3.98, -0.16, 44.23], [-0.05, 6.12, 44.19], [-5.91, 2.85, 44.08], [-9.43, 3.24, 44.02], [-5.9, 0.63, 43.86], [-4.36, 4.27, 43.62], [-7.46, 4.44, 43.62], [-0.03, 4.01, 43.54], [-9.6, 0.55, 43.3], [-11.23, -2.11, 43.21], [-2.15, 2.91, 42.34], [-3.79, 0.25, 42.25], [-0.49, -0.02, 42.02], [-5.93, 2.73, 41.94], [-9.03, 2.91, 41.92], [-7.49, 0.17, 41.68], [-3.95, 3.93, 41.53], [-7.48, 4.32, 41.48], [-0.46, 4.24, 41.37], [-9.41, 0.96, 41.32], [-11.45, -2.42, 41.23], [-5.54, 0.83, 41.27], [-2.09, 1.03, 41.14], [-11.3, 1.81, 40.99], [-9.91, -1.03, 40.8], [-0.02, 2.28, 40.66], [-5.44, -1.2, 40.59], [-2.36, 4.92, 40.48], [-3.89, 2.04, 40.39], [-7.63, 4.09, 39.42], [-9.15, 1.21, 39.33], [-6.07, 0.96, 39.22], [-11.5, -2.52, 39.15], [-1.61, 0.79, 39.01], [-0.22, 4.31, 38.83], [-9.42, -1.27, 38.67], [-5.97, -1.07, 38.54], [-0.07, 2.17, 38.58], [-2.11, 5.16, 38.49], [-11.05, 1.89, 38.45], [-4.04, 1.81, 38.34], [-7.56, 2.2, 38.28], [-4.03, -0.41, 38.12], [-2.48, 3.23, 37.88], [-5.59, 3.4, 37.87], [-11.03, -0.22, 37.8], [-7.73, -0.49, 37.56], [-9.36, 3.22, 37.47], [-0.28, 1.87, 36.6], [-1.91, 5.58, 36.51], [-11.49, 2.12, 36.28], [-4.05, 1.69, 36.19], [-7.16, 1.86, 36.18], [-5.62, -0.87, 35.94], [-2.08, 2.89, 35.79], [-5.61, 3.27, 35.74], [-11.46, 0.01, 35.63], [-7.54, -0.08, 35.58], [-9.57, 2.91, 35.49], [-3.67, -0.21, 35.53], [-0.22, -0.02, 35.4], [-9.42, 0.77, 35.24], [-8.03, 4.3, 35.06], [-11.02, -1.95, 34.92], [-3.57, 4.13, 34.85], [-0.49, 3.88, 34.74], [-2.01, 1.0, 34.65], [-5.73, 3.07, 33.69], [-7.25, 0.17, 33.61], [-4.17, -0.07, 33.47], [-9.66, 2.79, 33.43], [-12.66, 2.93, 33.31], [-11.22, 0.08, 33.12], [-7.56, 4.06, 32.95], [-4.18, 4.24, 32.84], [-11.09, -2.07, 32.85], [-0.19, 4.13, 32.75], [-9.17, 0.82, 32.79], [-2.18, 0.87, 32.55], [-5.66, 1.13, 32.49], [-2.25, 4.85, 32.27], [-0.59, 2.22, 32.16], [-3.77, 2.39, 32.03], [-9.19, -1.29, 32.12], [-5.88, -1.43, 31.85], [-7.41, 2.19, 31.84], [-11.35, -2.42, 30.9], [-0.05, 4.74, 30.82], [-9.53, 1.1, 30.71], [-2.03, 0.55, 30.39], [-5.19, 0.76, 30.35], [-3.94, 4.54, 29.94], [-0.16, 1.86, 30.0], [-3.91, 2.34, 29.82], [-9.63, -1.06, 29.96], [-5.84, -1.13, 29.83], [-7.78, 1.99, 29.87], [-1.96, 4.95, 30.13], [-11.15, 2.05, 29.74], [-7.6, -0.12, 29.53], [-6.19, 3.24, 29.47], [-9.2, 3.32, 29.32], [-1.88, 3.04, 29.53], [-11.39, -0.15, 29.33], [-12.62, -3.1, 28.51]], "largest_force_eV_per_A": 0.044}, "run_times": ["structure search with the learned potential PET-MAD and D3 (236 atoms): 712 s on 16 vCPUs (Intel Xeon).", "r²SCAN+rVV10 potentials and edges of a bulk crystal in our DFT code, 2 runs (3 to 38 atoms): 11 to 14 s each on 16 vCPUs (AMD EPYC, Intel Xeon).", "HSE06 band edges of a bulk crystal in our DFT code (3 atoms): 8 s on 16 vCPUs (AMD EPYC).", "HSE06 band edges of a bulk crystal in our DFT code (38 atoms): 17 s on 60 vCPUs (AMD EPYC).", "r²SCAN+rVV10 relaxation of a slab in our DFT code, 5 runs (84 to 236 atoms): 50 to 1,893 s each on 16 vCPUs (AMD EPYC).", "r²SCAN+rVV10 single point of a slab in our DFT code, 5 runs (84 to 236 atoms): 46 to 417 s each on 16 vCPUs (AMD EPYC)."]}